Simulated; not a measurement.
{"reaction": "MoH2Cp2 + OH → MoHCp2 + H2O", "what": "Abstraction in the gas: OH takes H from Mo.", "abbreviations": {"Cp": "cyclopentadienyl, C5H5"}, "about": "One reaction of two uncharged molecules in the gas. The first is a precursor for atomic layer or chemical vapour deposition, a fragment of one or the product of its earlier exchanges, and the other a co-reactant, etchant, by-product or radical that it may meet. Such reactions run where doses overlap, and are only analogues of those on a surface. The reaction was listed by rule, so the same pair may react faster in another way, and its molecules may never have been made. Each is taken as a monomer, though some, such as BH3 and many of Al's, dimerise. Formulas show which atoms are joined, and no multiple bonds.", "method": {"program": "PySCF 2.15.1, in Gaussian basis sets with density fitting. Elements beyond Kr have scalar-relativistic core potentials, and lighter ones no relativity.", "search": "The learned potential OrbMol-v2 searched each molecule's shapes, conformers and spins. It sought the path from random guesses with the bonds half made, and by drawing the free molecules together, and followed each saddle down on both sides. Isomers of one complex are taken to interconvert freely.", "structures": "The lowest few forms of each molecule and the lowest path's saddles were relaxed in ωB97X-D3(BJ), in def2-TZVP with def2-SVP on C and H. So were that path's intermediates, and the reactants' complex and the deepest one where the potential binds them by over 34 kJ/mol, in one whole spin. That functional also gave the harmonic vibrations (by finite differences), the dipoles, the Mayer bond orders and the Hirshfeld charges, whose free atoms are spherical, spin-restricted Hartree–Fock ones.", "energies": "Single points on those structures in def2-TZVPD, with no counterpoise correction. ωB97M-V is the main method, and each molecule has the spin that is lowest in it. Open shells are unrestricted, and so is a singlet saddle, pair's complex or molecule with a partly filled d shell, where ωB97X-D3(BJ) finds that lower. Those states were tested for stability only in that functional, from which the others start. The d⁰ molecules of Cr, Ru and Os were tested too, unless a doubt says otherwise, but are taken as open shells only where all four functionals prefer that by 8 kJ/mol or more, since exact exchange favours it. Other singlet molecules are restricted and untested. r²SCAN has no exact exchange, and usually puts barriers too low. Spin–orbit coupling is left out, but for the levels of free O, OH and halogen atoms, which are from separate first-order PBE0 runs in our DFT code.", "thermal_terms": "Ideal gases at 1 bar, of rigid rotors with unscaled harmonic vibrations, each in one conformer. The entropy of modes under about 100 cm⁻¹ is damped by Grimme's formula. All the methods share these terms.", "rates": "Transition-state theory from the free reactants over each saddle, with Eckart's tunnelling. That is in series with their meeting, as hard spheres 5 Å across, and with the products' parting, by detailed balance with such a meeting (or for a single product, with its falling apart at kT/h). They're forward rates, in the limit of high pressure, with any complex in a steady state. An error of 10 kJ/mol changes one eightfold at 300 °C. The shared entropies' error can be tenfold too, and isn't in the spread."}, "known_errors": ["Against measurements on small molecules, ωB97M-V missed three of our five marks. Its reaction enthalpies are off by 7 kJ/mol on average (8%) in 27 cases with no transition metal, which passed, and by 20 (24%) in 14 with one, which missed. Its 16 rates of abstraction are off threefold on average, which passed. Its 12 other rates are off twentyfold, and their changes between like cases by 106%, which missed. The worst are its only two of transition metals: Ti(NMe2)4 with NH3 is ten million times too slow, for no known reason, and Fe(CO)4 with H2, which changes spin, 20,000 times too fast. Its 20 activation energies are off by 7 kJ/mol (42%), which missed. In that order CCSD(T), which lacks that Ti case, is off by 6%, 16%, elevenfold, eightfold and 21%. Four more cases have no calculated rate. Nearly all the rates are of silanes and germanes, and none is of Mo, W, Ru, Rh or Ir, nor of an exchange between centres, a silylation, an addition to an oxo or a transfer of O.", "In 47 random cases with a rate, most of them small, a separate search from other random starts gave one over ten times higher in 1 (2%), by 300,000 times, and over ten times lower in 2.", "DFT refines only the potential's lowest saddle for a stage, unless that fails. "], "molecules": {"MoH2Cp2": {"spin": "singlet", "reacting_bonds": ["Mo–H 1.67 Å, order 0.84"], "charges_e": ["Mo +0.35"], "dipole_D": 1.38, "symmetry_number": 2}, "OH": {"spin": "doublet", "dipole_D": 1.75, "symmetry_number": 1}, "MoHCp2": {"spin": "doublet", "charges_e": ["Mo +0.36"], "dipole_D": 0.87, "symmetry_number": 2}, "H2O": {"spin": "singlet", "reacting_bonds": ["O–H 0.96 Å, order 1.00"], "dipole_D": 2.05, "symmetry_number": 2}}, "reaction_enthalpy_at_298_K_kJ_mol": {"ωB97M-V": -213.0, "PW6B95-D3(BJ)": -207.6, "PBE0-D3(BJ)": -206.7, "r²SCAN-D4": -197.9, "range": "15.1 kJ/mol, 7% of their mean size", "signs": "agree"}, "of_which_zero_point_kJ_mol": 8.0, "reaction_entropy_at_298_K_J_mol_K": 15.6, "ωB97M-V_reaction_free_energy_at_1_bar_kJ_mol": {"100 °C": -218.6, "200 °C": -219.7, "300 °C": -220.8, "400 °C": -221.7}, "paths": [{"whole_spin": "doublet", "tries": 224, "path": "The lowest that one search found. A lower one may exist.", "another_search": "Those tries were in two searches, and the other's path is 1.2 powers of ten slower at 300 °C in ωB97M-V.", "stages": [{"imaginary_mode_cm-1": "645i", "enthalpy_over_the_free_reactants_at_298_K_kJ_mol": {"ωB97M-V": -53.7, "PW6B95-D3(BJ)": -62.7, "PBE0-D3(BJ)": -58.2, "r²SCAN-D4": -75.3, "range": "21.6 kJ/mol, 35% of their mean size", "signs": "agree"}, "of_which_zero_point_kJ_mol": 6.1, "entropy_at_298_K_J_mol_K": -125.0, "parting": ["Mo–H 1.68 Å, order 0.69"], "forming": ["O–H 1.74 Å, order 0.19"], "other_bonds_between_the_two": ["Mo–O 2.69 Å, order 0.41"], "charge_on_the_first_reactants_atoms_e": 0.32, "spin_on_them": 0.59, "structure_Å": "Mo 0.00 0.00 0.00; C -0.79 -2.14 0.28; H -1.57 -2.36 1.01; C 0.61 -2.13 0.56; H 1.05 -2.31 1.54; C 1.28 -1.76 -0.64; H 2.36 -1.65 -0.76; C 0.30 -1.55 -1.66; H 0.50 -1.27 -2.69; C -0.97 -1.81 -1.09; H -1.92 -1.75 -1.61; C 1.86 1.30 -0.11; H 2.84 0.87 -0.30; C 1.28 1.50 1.18; H 1.70 1.21 2.14; C -0.01 2.09 0.98; H -0.71 2.37 1.75; C -0.20 2.28 -0.42; H -1.07 2.73 -0.89; C 0.94 1.78 -1.10; H 1.10 1.78 -2.18; H -1.50 0.38 -0.61; H -1.17 -0.04 1.21; O -0.28 -0.51 2.62; H -0.72 0.23 3.04"}], "lowest_complexes_found": [{"what": "the reactants' complex", "enthalpy_over_the_free_reactants_at_298_K_kJ_mol": {"ωB97M-V": -123.1, "PW6B95-D3(BJ)": -123.3, "PBE0-D3(BJ)": -120.1, "r²SCAN-D4": -142.6, "range": "22.5 kJ/mol, 18% of their mean size", "signs": "agree"}, "entropy_at_298_K_J_mol_K": -121.8, "parting": ["Mo–H 1.67 Å, order 0.85"], "forming": ["O–H 2.28 Å, order 0.02"], "other_bonds_between_the_two": ["Mo–O 2.01 Å, order 0.96"], "charge_on_the_first_reactants_atoms_e": 0.29, "spin_on_them": 0.99}]}], "rates": {"caution": "Some of these results are doubtful; see the notes after them.", "°C": [100, 200, 300, 400], "log10_rate_constant_cm3_per_molecule_and_s": {"ωB97M-V": [-9.3, -9.2, -9.2, -9.2], "PW6B95-D3(BJ)": [-9.3, -9.2, -9.2, -9.1], "PBE0-D3(BJ)": [-9.3, -9.2, -9.2, -9.2], "r²SCAN-D4": [-9.3, -9.2, -9.2, -9.1], "range": [0.0, 0.0, 0.0, 0.1]}, "ωB97M-V_log10_chance_per_collision": [0.0, 0.0, 0.0, -0.1], "ωB97M-V_limited_at_300_°C_by": "the reactants' meeting, so this is only a ceiling, and the need to line up can make the real rate far lower", "ωB97M-V_tunnelling_factor_at_the_highest_saddle": [1.0, 1.0, 1.0, 1.0], "notes_on_the_results": {"caution": ["The other search's path has a saddle, whose enthalpy in ωB97M-V is -25 kJ/mol over the free reactants, and gives a log10 rate constant of -10.4 at 300 °C. The path here may go through as narrow a pass, whose entropy its ceiling leaves out, so the real rate may be as low as that."]}}, "doubts": ["Some of these results are doubtful; see the notes after them."], "notes_on_the_results": {"doubts": ["Its highest saddle lies below the free reactants in electronic energy, where transition-state theory overstates the rate. No barrier was sought on the way into the complex before it.", "The other search's path has a saddle, whose enthalpy in ωB97M-V is -25 kJ/mol over the free reactants, and gives a log10 rate constant of -10.4 at 300 °C. The path here may go through as narrow a pass, whose entropy its ceiling leaves out, so the real rate may be as low as that."]}, "run_times": ["search over shapes, conformers and spins, with the learned potential OrbMol-v2, 4 runs (2 to 23 atoms): 9 to 190 s each on 4 vCPUs (AMD EPYC, Intel Xeon).", "ωB97X-D3(BJ) relaxations and vibrations, and single points in four functionals, in PySCF, 2 runs (22 to 23 atoms): 2,501 to 4,331 s each on 8 vCPUs (AMD EPYC).", "ωB97X-D3(BJ) relaxations and vibrations, and single points in four functionals, in PySCF, 2 runs (2 to 3 atoms): 7 to 18 s each on 4 vCPUs (AMD EPYC).", "search for a reaction's path, with the learned potential OrbMol-v2, 2 runs (25 atoms): 584 to 3,202 s each on 16 vCPUs (AMD EPYC, Intel Xeon).", "ωB97X-D3(BJ) single points along a path, and a saddle search from its top, in PySCF (25 atoms): 24,398 s on 8 vCPUs (AMD EPYC).", "ωB97X-D3(BJ) relaxation of a complex, its vibrations, and single points in four functionals, in PySCF (25 atoms): 7,524 s on 8 vCPUs (AMD EPYC).", "ωB97X-D3(BJ) saddle search and vibrations, and single points in four functionals, in PySCF (25 atoms): 6,005 s on 8 vCPUs (Intel Xeon)."]}